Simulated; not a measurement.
{"property": "how strain changes a point defect's energies", "host": "diamond", "formula": "C", "defect": "Mg on a site of C paired with N on a site of C", "symbol": "Mg_C–N_C", "method": "Plane-wave PAW DFT, in a supercell of 256 sites with one k-point away from Γ, Gaussian smearing of 0.01 eV and no symmetry, at 0 K and without vibrations, dispersion or spin–orbit coupling. Each charge starts from its own lowest site, structure and spin, which a search of many sites, rebonded shapes and random moves had found in r²SCAN and HSE06, without strain and with an older build. HSE06 relaxed the atoms to 0.005 eV/Å without strain, and to 0.01 at each strain of the series. DD-r²SCAN and r²SCAN each moved the atoms again, without strain. Each method has its own lattice and elastic constants, and its cutoff's middle is 510 eV in HSE06, 570 eV in DD-r²SCAN and 570 eV in r²SCAN. DD-r²SCAN is a dielectric-dependent global hybrid on r²SCAN, whose 17.3% of exact exchange is the inverse of r²SCAN's optical permittivity. G₀W₀ gives only the slope of the host's gap, on r²SCAN's orbitals and lattice and among 6×6×6 k-points. Each relaxed cell was searched for lower electronic states, with an open shell's net spin held. A strained one starts from the unstrained structure and magnetic order, so another form may come lower under strain. Dipoles come from the stress less the perfect supercell's, averaged over the defect's own symmetry. Charged formation energies have Kumagai and Oba's correction, with r²SCAN's static permittivity and its slope in the strain. Their dipoles take the band edge's own slope, in place of the program's estimated offset.", "known_error": "Against measurements, and as a share of their mean size, HSE06 missed the volumes of 12 dopants in Si, Ge, GaAs and diamond by 20% on average, the pressure shifts of 16 levels in Si, Ge, GaAs and InP by 19%, and the traceless dipoles of 6 defects in Si and diamond by 26%, with every clear sign right. Most of those levels' shifts are largely the band's own. No other host was checked, and so no oxide or nitride.", "definitions": "Strain and stress are positive in tension. The conventional cell's a lies along x and its b in the plane of x and y, and tensors are listed as xx, yy, zz, yz, xz and xy. The elastic dipole is minus the formation energy's slope in the strain, with the atoms' chemical potentials fixed. The relaxation volume is that energy's slope in the pressure, where 1 Å³ is 6.24 meV/GPa. It's the crystal's change of volume at a fixed number of sites. An atom's listed neighbours are only its nearest, and may leave out bonds that are over about a tenth longer. A charged defect's values depend on where its electrons go, and have the Fermi level tied to the valence band's top unless they name the conduction band. Where a strain splits either edge, dipoles and slopes take its mean, while the series takes the highest valence state and the lowest conduction one. Under biaxial strain the crystal is a film on the named plane with a free face, and under uniaxial stress a bar along the named direction with free sides, both by linear elasticity. Slopes are for the printed orientation under each equivalent plane or direction. The series takes at each sign the one that lowers the energy most, as if the defect could turn. Each charge is oriented and turned by itself, so the difference of two charges' printed slopes needn't be a level's.", "notes": [], "host_crystal": {"space_group": "Fd-3m", "a_b_c_Å": {"HSE06": [3.546, 3.546, 3.546], "DD-r²SCAN": [3.546, 3.546, 3.546], "r²SCAN": [3.56, 3.56, 3.56]}, "volume_per_atom_Å3": {"HSE06": 5.57, "DD-r²SCAN": 5.57, "r²SCAN": 5.64}, "bulk_modulus_GPa": {"HSE06": 470, "DD-r²SCAN": 471, "r²SCAN": 451}, "elastic_constants_in_HSE06_GPa": {"C11": 1138, "C12": 137, "C44": 609}, "band_gap_eV": {"HSE06": 5.33, "DD-r²SCAN": 5.62, "r²SCAN": 4.36}, "gap_under_pressure_meV_per_GPa": {"HSE06": 5.3, "DD-r²SCAN": 5.5, "r²SCAN": 5.2, "G₀W₀": 6.2}, "dipole_to_add_per_unit_charge_for_the_conduction_band_in_HSE06_eV": [2.5, 2.5, 2.5, 0.0, 0.0, 0.0]}, "states": [{"charge": 1, "net_spin_μB": 2, "structure_in_HSE06": {"point_group_within_0.04_Å": "3m", "in_words": "One N has 3 C at 1.48 Å and 1 Mg at 1.79 Å, and lies 0.30 Å from a site of C, which in the perfect crystal has 4 neighbours at a mean 1.53 Å. One Mg has 1 N at 1.79 Å and 3 C at 1.86 Å, and lies on a site of C, which in the perfect crystal has 4 neighbours at a mean 1.53 Å. The host's other largest moves are C by 0.31 Å, C by 0.31 Å and C by 0.31 Å. The largest moments, in μB, are 0.33 on C, 0.33 on C, 0.33 on C and 0.14 on Mg.", "nearest_atoms_Å": ["N -0.52 0.52 -0.52", "Mg 0.52 -0.52 0.52", "C 0.50 1.28 -1.28", "C -1.28 -0.50 -1.28", "C -1.28 1.28 0.50", "C 1.61 -1.61 -0.51", "C -0.51 -1.61 1.61", "C 1.61 0.51 1.61"]}, "Bader_charges_and_volumes_in_HSE06": "N -1.25 e and 7.6 Å³; Mg +1.60 e and 4.0 Å³", "elastic_dipole_eV": {"HSE06": [28.7, 28.7, 28.7, -3.1, 3.1, -3.1], "DD-r²SCAN": [28.9, 28.9, 28.9, -3.1, 3.1, -3.1], "r²SCAN": [28.4, 28.4, 28.4, -2.7, 2.7, -2.7]}, "relaxation_volume_Å3": {"HSE06": 9.8, "DD-r²SCAN": 9.8, "r²SCAN": 10.1}, "relaxation_volume_with_the_Fermi_level_at_the_conduction_band_Å3": {"HSE06": 10.6, "DD-r²SCAN": 10.7, "r²SCAN": 10.9}, "slopes_of_the_formation_energy": {"meV_per_%_of_biaxial_strain": {"(0 0 1), (0 1 0), (1 0 0)": {"HSE06": -506, "DD-r²SCAN": -514, "r²SCAN": -506}}, "meV_per_%_of_strain_under_uniaxial_stress": {"[1 1 0], [1 0 -1], [0 1 1]": {"HSE06": -219, "DD-r²SCAN": -223, "r²SCAN": -222}, "[1 -1 0], [1 0 1], [0 1 -1]": {"HSE06": -282, "DD-r²SCAN": -286, "r²SCAN": -277}}}}, {"charge": 0, "net_spin_μB": 1, "structure_in_HSE06": {"point_group_within_0.04_Å": "m", "in_words": "One N has 3 C at 1.48 Å and 1 Mg at 1.80 Å, and lies 0.30 Å from a site of C, which in the perfect crystal has 4 neighbours at a mean 1.53 Å. One Mg has 1 N at 1.80 Å and 3 C at 1.83 to 1.86 Å, and lies on a site of C, which in the perfect crystal has 4 neighbours at a mean 1.53 Å. The host's other largest moves are C by 0.34 Å. The largest moments, in μB, are 0.38 on C.", "nearest_atoms_Å": ["N 0.51 -0.52 -0.52", "Mg -0.51 0.52 0.52", "C -0.52 -1.28 -1.28", "C 1.26 0.50 -1.28", "C 1.26 -1.28 0.50", "C -1.58 1.59 -0.51", "C -1.58 -0.51 1.59", "C 0.52 1.62 1.62"]}, "Bader_charges_and_volumes_in_HSE06": "N -1.24 e and 7.6 Å³; Mg +1.61 e and 3.9 Å³", "elastic_dipole_eV": {"HSE06": [26.1, 30.2, 30.2, -1.1, -2.9, -2.9], "DD-r²SCAN": [26.4, 30.3, 30.3, -1.1, -2.7, -2.7], "r²SCAN": [25.6, 29.9, 29.9, -1.1, -2.6, -2.6]}, "relaxation_volume_Å3": {"HSE06": 9.8, "DD-r²SCAN": 9.9, "r²SCAN": 10.1}, "slopes_of_the_formation_energy": {"meV_per_%_of_biaxial_strain": {"(0 0 1), (0 1 0)": {"HSE06": -490, "DD-r²SCAN": -500, "r²SCAN": -490}, "(1 0 0)": {"HSE06": -542, "DD-r²SCAN": -548, "r²SCAN": -542}}, "meV_per_%_of_strain_under_uniaxial_stress": {"[1 1 0], [1 0 1]": {"HSE06": -214, "DD-r²SCAN": -220, "r²SCAN": -216}, "[1 -1 0], [1 0 -1]": {"HSE06": -272, "DD-r²SCAN": -275, "r²SCAN": -268}, "[0 1 1]": {"HSE06": -257, "DD-r²SCAN": -261, "r²SCAN": -256}, "[0 1 -1]": {"HSE06": -280, "DD-r²SCAN": -282, "r²SCAN": -279}}}}, {"charge": -1, "net_spin_μB": 0, "structure_in_HSE06": {"point_group_within_0.04_Å": "3m", "in_words": "One N has 3 C at 1.47 Å and 1 Mg at 1.81 Å, and lies 0.30 Å from a site of C, which in the perfect crystal has 4 neighbours at a mean 1.53 Å. One Mg has 1 N at 1.81 Å and 3 C at 1.82 Å, and lies on a site of C, which in the perfect crystal has 4 neighbours at a mean 1.53 Å.", "nearest_atoms_Å": ["N -0.52 0.52 -0.52", "Mg 0.52 -0.52 0.52", "C -1.27 1.27 0.50", "C -1.27 -0.50 -1.27", "C 0.50 1.27 -1.27", "C -0.52 -1.58 1.58", "C 1.58 0.52 1.58", "C 1.58 -1.58 -0.52"]}, "Bader_charges_and_volumes_in_HSE06": "N -1.23 e and 7.5 Å³; Mg +1.61 e and 3.8 Å³", "elastic_dipole_eV": {"HSE06": [29.4, 29.4, 29.4, 0.3, -0.3, 0.3], "DD-r²SCAN": [29.7, 29.7, 29.7, 0.3, -0.3, 0.3], "r²SCAN": [29.0, 29.0, 29.0, 0.3, -0.3, 0.3]}, "relaxation_volume_Å3": {"HSE06": 10.0, "DD-r²SCAN": 10.1, "r²SCAN": 10.3}, "relaxation_volume_with_the_Fermi_level_at_the_conduction_band_Å3": {"HSE06": 9.2, "DD-r²SCAN": 9.2, "r²SCAN": 9.5}, "slopes_of_the_formation_energy": {"meV_per_%_of_biaxial_strain": {"(0 0 1), (0 1 0), (1 0 0)": {"HSE06": -518, "DD-r²SCAN": -527, "r²SCAN": -518}}, "meV_per_%_of_strain_under_uniaxial_stress": {"[1 1 0], [1 0 -1], [0 1 1]": {"HSE06": -259, "DD-r²SCAN": -264, "r²SCAN": -259}, "[1 -1 0], [1 0 1], [0 1 -1]": {"HSE06": -253, "DD-r²SCAN": -258, "r²SCAN": -252}}}}], "levels": [{"transition": "(+1/0)", "above_the_valence_band_eV": {"HSE06": 1.31, "DD-r²SCAN": 1.44, "r²SCAN": 0.9}, "growth_of_its_distance_from_the_valence_band_meV_per_GPa": {"HSE06": 0, "DD-r²SCAN": 0, "r²SCAN": 0}, "growth_of_its_distance_from_the_conduction_band_meV_per_GPa": {"HSE06": 5, "DD-r²SCAN": 5, "r²SCAN": 5}}, {"transition": "(0/-1)", "above_the_valence_band_eV": {"HSE06": 2.14, "DD-r²SCAN": 2.28, "r²SCAN": 1.74}, "growth_of_its_distance_from_the_valence_band_meV_per_GPa": {"HSE06": 1, "DD-r²SCAN": 1, "r²SCAN": 1}, "growth_of_its_distance_from_the_conduction_band_meV_per_GPa": {"HSE06": 4, "DD-r²SCAN": 4, "r²SCAN": 4}}], "agreement_of_the_methods": "Each of the defect's volumes and slopes has 3 methods. Of the 19 that aren't close to zero, they agree on every sign, and their range is a median 2% of the largest size.", "series_in_HSE06": {"hydrostatic_pressure": {"volume_change_%": [-1.5, 0.0, 1.5], "pressure_GPa": [7.27, 0.0, -6.85], "band_gap_eV": [5.366, 5.328, 5.291], "charge_+1": {"change_in_formation_energy_meV": [434, 0, -427], "the_same_at_the_conduction_band_meV": [472, 0, -464], "mean_distance_from_N_to_its_3_nearest_C_Å": [1.473, 1.48, 1.487], "mean_distance_from_Mg_to_its_1_nearest_N_Å": [1.783, 1.79, 1.798]}, "charge_0": {"change_in_formation_energy_meV": [436, 0, -429], "mean_distance_from_N_to_its_3_nearest_C_Å": [1.469, 1.476, 1.484], "mean_distance_from_Mg_to_its_1_nearest_N_Å": [1.788, 1.796, 1.804]}, "charge_-1": {"change_in_formation_energy_meV": [445, 0, -438], "mean_distance_from_N_to_its_3_nearest_C_Å": [1.467, 1.474, 1.481], "mean_distance_from_Mg_to_its_1_nearest_N_Å": [1.797, 1.806, 1.815]}, "(+1/0)_above_the_valence_band_eV": [1.316, 1.314, 1.312], "(0/-1)_above_the_valence_band_eV": [2.147, 2.139, 2.13]}, "biaxial_strain_on_(0 0 1)_unless_another_is_named": {"strain_%": [-2.0, -1.0, 0.0, 1.0, 2.0], "stress_GPa": [-26.73, -12.88, 0.0, 11.97, 23.08], "volume_change_per_unit_strain": 1.76, "band_gap_eV": [5.069, 5.2, 5.328, 4.952, 4.591], "rise_of_the_valence_top_beyond_its_mean_slope_meV": [146, 69, 0, 130, 254], "what_spin–orbit_coupling_would_add_to_that_rise_meV": [0, 0, 0, -5, -5], "charge_+1": {"change_in_formation_energy_meV": [1112, 564, 0, -385, -791], "the_same_at_the_conduction_band_meV": [853, 436, 0, -761, -1528], "mean_distance_from_N_to_its_3_nearest_C_Å": [1.463, 1.471, 1.48, 1.488, 1.497], "mean_distance_from_Mg_to_its_1_nearest_N_Å": [1.774, 1.782, 1.79, 1.799, 1.809]}, "charge_0": {"plane": ["(0 0 1)", "(0 0 1)", null, "(1 0 0)", "(1 0 0)"], "change_in_formation_energy_meV": [919, 475, 0, -547, -1102], "mean_distance_from_N_to_its_3_nearest_C_Å": [1.459, 1.468, 1.476, 1.485, 1.493], "mean_distance_from_Mg_to_its_1_nearest_N_Å": [1.774, 1.785, 1.796, 1.805, 1.813]}, "charge_-1": {"change_in_formation_energy_meV": [872, 444, 0, -652, -1306], "mean_distance_from_N_to_its_3_nearest_C_Å": [1.457, 1.465, 1.474, 1.482, 1.491], "mean_distance_from_Mg_to_its_1_nearest_N_Å": [1.786, 1.796, 1.806, 1.816, 1.827]}, "(+1/0)_above_the_valence_band_eV": [1.121, 1.225, 1.314, 1.152, 1.003], "(0/-1)_above_the_valence_band_eV": [2.091, 2.108, 2.139, 2.033, 1.934]}, "uniaxial_stress_along_[1 1 0]_unless_another_is_named": {"strain_%": [-1.0, 0.0, 1.0], "stress_GPa": [-12.67, 0.0, 11.93], "volume_change_per_unit_strain": 0.87, "band_gap_eV": [5.247, 5.328, 5.13], "rise_of_the_valence_top_beyond_its_mean_slope_meV": [52, 0, 63], "what_spin–orbit_coupling_would_add_to_that_rise_meV": [-4, 0, -4], "charge_+1": {"direction": ["[1 1 0]", null, "[1 -1 0]"], "change_in_formation_energy_meV": [258, 0, -226], "the_same_at_the_conduction_band_meV": [177, 0, -424], "mean_distance_from_N_to_its_3_nearest_C_Å": [1.473, 1.48, 1.481], "mean_distance_from_Mg_to_its_1_nearest_N_Å": [1.784, 1.79, 1.792]}, "charge_0": {"direction": ["[1 1 0]", null, "[0 1 -1]"], "change_in_formation_energy_meV": [191, 0, -284], "mean_distance_from_N_to_its_3_nearest_C_Å": [1.47, 1.476, 1.483], "mean_distance_from_Mg_to_its_1_nearest_N_Å": [1.788, 1.796, 1.801]}, "charge_-1": {"direction": ["[1 -1 0]", null, "[1 1 0]"], "change_in_formation_energy_meV": [196, 0, -328], "mean_distance_from_N_to_its_3_nearest_C_Å": [1.472, 1.474, 1.48], "mean_distance_from_Mg_to_its_1_nearest_N_Å": [1.802, 1.806, 1.812]}, "(+1/0)_above_the_valence_band_eV": [1.247, 1.314, 1.255], "(0/-1)_above_the_valence_band_eV": [2.143, 2.139, 2.096]}}, "run_times": ["HSE06 relaxation and search for lower states of the perfect supercell, in the DFT code (256 atoms): 982 s on 8 vCPUs (AMD EPYC).", "HSE06 relaxation and search for lower states, in the DFT code, 3 runs (256 atoms): 28 to 39 s each on one H100.", "HSE06 relaxations and searches for lower states under strain of the perfect supercell, in the DFT code, 5 runs (256 atoms): 34 to 77 s each on one H200.", "HSE06 relaxations and searches for lower states under strain, in the DFT code, 3 runs (256 atoms): 178 to 217 s each on one H100.", "HSE06 relaxations and searches for lower states under strain of the perfect supercell, in the DFT code (256 atoms): 68 s on one H100.", "DD-r²SCAN relaxation and search for lower states of the perfect supercell, in the DFT code (256 atoms): 31 s on one H200.", "DD-r²SCAN relaxation and search for lower states, in the DFT code, 3 runs (256 atoms): 37 to 43 s each on one H100.", "r²SCAN relaxation and search for lower states of the perfect supercell, in the DFT code (256 atoms): 198 s on 8 vCPUs (AMD EPYC).", "r²SCAN relaxation and search for lower states, in the DFT code, 3 runs (256 atoms): 243 to 318 s each on 8 vCPUs (AMD EPYC 9755, Intel Xeon)."]}